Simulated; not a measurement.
{"formula": "Cs2PoI4", "space_group": "I4/mmm", "property": "Bader charges", "method": {"name": "r²SCAN+rVV10, with Bader's analysis of the density", "program": "our DFT code", "known_error": "In our tests on over 100 crystals, our DFT code's and VASP's mean charges of an element differed by 0.01 e in the median, and by about 0.3 e at most, in perchlorates, where our DFT code's match a calculation with all the electrons."}, "notes": ["A Bader charge is not an oxidation state: in a salt it's usually smaller, and in an alloy it also counts how the atoms share the space.", "Our own script averages the atoms' charges, and gives any maximum of the density on a bond between two like atoms of a non-metal or metalloid to those atoms.", "The values leave out spin–orbit coupling.", "The remaining notes are on the crystal's structure and ground state.", "Rough estimates, from structures that learned potentials relaxed, put some other structures of this formula higher, and DFT didn't calculate them.", "Nearly all the compounds of Po from which the hull is built are copies of like elements' compounds, so a missing competing phase is likelier than usual."], "caution": "The crystal's structure or ground state is in some doubt; see the notes after the results.", "structure": {"cell": {"a": 8.546, "c": 9.787}, "sites": [["Cs", "4d", 0, 0.5, 0.25], ["Po", "2a", 0, 0, 0], ["I", "8h", 0.2524, 0.2524, 0]], "relaxed_in": "r²SCAN+rVV10", "starting_structure": "a guess, made by putting other elements into another crystal's structure, with its cell estimated from like compounds, by learned potentials and a fit to DFT's volumes"}, "values": {"mean_charges_e": {"Cs": 0.82, "Po": 0.54, "I": -0.55}, "mean_basin_volumes_Å3": {"Cs": 39.8, "Po": 42.0, "I": 53.2}}, "ground_state": {"method": "r²SCAN+rVV10", "program": "our DFT code", "energy_above_hull_meV_per_atom": 47, "magnetic_order": "none"}, "notes_on_the_results": {"notes": ["The basins leave out 6% of the cell, where the density is under 0.001 electrons per bohr³.", "The remaining notes are on the crystal's structure and ground state.", "Spin–orbit coupling narrows the gap in r²SCAN+rVV10 little, if at all. In our tests on such compounds of Pb, Bi or Po, that gap was typically 20 to 30% narrower than HSE06's, which may itself be too wide."]}, "run_times": {"this_property": ["Our DFT code, r²SCAN+rVV10 single point with Bader charges (7 atoms, 5×5×5 k-mesh): 29 s on 4 vCPUs (Intel Xeon)."]}}